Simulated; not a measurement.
{"formula": "FrNpTe2", "space_group": "P6_3/mmc", "property": "effective masses", "method": {"name": "r²SCAN+rVV10 without spin–orbit coupling or phonons, as the bare bands' conductivity masses, averaged over each edge's carriers at 300 K", "program": "The DFT code and BoltzTraP2 26.3.1", "known_error": "We have no test on magnets or on f bands, whose masses depend strongly on the functional."}, "notes": ["A carrier's mass is the harmonic mean over directions.", "The distance to the next band is the least at one k-point, among the states within 0.1 eV of the edge.", "The masses are averaged over magnetic domains.", "A density-of-states mass is that of one band with both spins which would hold as many carriers.", "The moments are held in their order, which a real crystal may have lost at 300 K. Another order, even of nearly the same energy, can halve or double a heavy mass.", "In reality an actinide's 5f bands are much changed by spin–orbit coupling and by correlation, which are left out, so the figures for any edge that is made of them are only a rough guide.", "The remaining notes are on the crystal's structure and ground state.", "Nearly all the compounds of Fr from which the hull is built are copies of like elements' compounds, so a missing competing phase is likelier than usual.", "A partly filled 5f shell has several states in r²SCAN, and a calculation can end in one that is up to 0.1 eV per atom above the lowest, with another gap and another ranking of the magnetic orders.", "The ground state's moments on neptunium are the spins alone, without the orbital moments that spin–orbit coupling brings. The real moments on neptunium, and their order, may be quite different, or they may vanish.", "With moments on an open 5f shell, the gap in r²SCAN+rVV10 was typically one to two thirds of HSE06's in our tests, both without spin–orbit coupling, which may narrow them.", "With spin–orbit coupling a gap in r²SCAN+rVV10 is usually too narrow, so it needn't be nearer the real one than the gap without.", "r²SCAN+rVV10 can choose the wrong magnetic order, or give one to a crystal that really has none."], "caution": "Some of these results are doubtful; see the notes after them.", "structure": {"cell": {"a": 4.627, "c": 18.071}, "sites": [["Fr", "2c", "1/3", "2/3", 0.25], ["Np", "2a", 0, 0, 0], ["Te", "4f", "1/3", "2/3", 0.5959]], "relaxed_in": "r²SCAN+rVV10", "starting_structure": "a guess, made by putting other elements into another crystal's structure, with its cell estimated from like compounds, by learned potentials and a fit to DFT's volumes"}, "values": {"electron_mass_mₑ": 0.44, "electron_masses_by_direction_mₑ": {"in the ab plane": 0.38, "along c": 0.64}, "electron_density_of_states_mass_mₑ": 0.65, "effective_density_of_conduction_states_at_300_K_per_cm3": 1.3e+19, "conduction_bottom_at": "M", "distance_to_the_next_conduction_band_of_its_spin_eV": 0.17, "distance_to_the_conduction_bottom_of_the_other_spin_eV": 0.42, "hole_mass_mₑ": 0.78, "hole_masses_by_direction_mₑ": {"in the ab plane": 0.65, "along c": 1.2}, "hole_density_of_states_mass_mₑ": 0.58, "effective_density_of_valence_states_at_300_K_per_cm3": 1.1e+19, "valence_top_at": "Γ", "distance_to_the_next_valence_band_of_its_spin_eV": 0.0, "distance_to_the_valence_top_of_the_other_spin_eV": 1.13}, "ground_state": {"method": "r²SCAN+rVV10", "program": "dft", "energy_above_hull_meV_per_atom": 0, "magnetic_order": "ferromagnetic", "kind_of_order_is_decided_in_this_method": false}, "notes_on_the_results": {"notes": ["The gap of these bands, 0.68 eV, is well under HSE06's, 1.22, so their edges may be other states than the real ones, or have other shapes.", "The remaining notes are on the crystal's structure and ground state.", "The magnetic order is undecided, since an order that lay near or below parallel spins in rougher runs has no final run on this structure.", "A distortion to a lower symmetry strains the crystal by up to 0.2% and shifts atoms by up to 0.02 Å, which is averaged out in the structure that is given."]}, "run_times": {"this_property": ["r²SCAN+rVV10 single point with band energies, 6 runs (8 atoms, 128 k-points, spin-polarised): from 70 s (bands at 48 k-points) to 2.5 min (bands at 189 k-points) on 16 vCPUs (Intel Xeon), summing to 12 min.", "BoltzTraP2, band interpolation and Boltzmann transport (8 atoms, 9 bands, 476 irreducible k-points): 60 s on 4 vCPUs (AMD EPYC).", "Together these used 3.3 vCPU-hours."]}}